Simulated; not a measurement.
{"formula": "Cs3AgF7", "space_group": "P4/mbm", "property": "Bader charges", "method": {"name": "r²SCAN, with Bader's analysis of the density", "program": "our DFT code", "known_error": "In our tests on over 100 crystals, our DFT code's and VASP's mean charges of an element differed by 0.01 e in the median, and by about 0.3 e at most, in perchlorates, where our DFT code's match a calculation with all the electrons."}, "notes": ["Sites are numbered by element in the order of the structure's list, and are given only where an element's atoms differ by 0.05 e or more.", "A Bader charge is not an oxidation state: in a salt it's usually smaller, and in an alloy it also counts how the atoms share the space.", "Our own script averages the atoms' charges, and gives any maximum of the density on a bond between two like atoms of a non-metal or metalloid to those atoms.", "Electrons between the atoms, as in an electride, count as an atom's unless the density has a maximum there.", "The remaining notes are on the crystal's structure and ground state.", "Without a U, r²SCAN can turn an insulating oxide or halide with moments into a metal.", "r²SCAN can give a metal moments that are too large, or that the real one lacks, and can choose the wrong order."], "caution": "The crystal's structure or ground state is in some doubt; see the notes after the results.", "structure": {"cell": {"a": 8.369, "c": 6.459}, "sites": [["Cs", "2a", 0, 0, 0], ["Cs", "4h", 0.1852, 0.6852, 0.5], ["Ag", "2d", 0, 0.5, 0], ["F", "2b", 0, 0, 0.5], ["F", "4g", 0.1607, 0.6607, 0], ["F", "8k", 0.3805, 0.8805, 0.2239]], "relaxed_in": "r²SCAN", "starting_structure": "a guess, made by putting other elements into another crystal's structure, and relaxing or resizing it with learned potentials"}, "values": {"mean_charges_e": {"Cs": 0.93, "Ag": 1.76, "F": -0.65}, "charges_of_unlike_sites_e": {"F1": -0.86, "F2": -0.56, "F3": -0.64}, "mean_basin_volumes_Å3": {"Cs": 34.6, "Ag": 10.9, "F": 15.9}}, "ground_state": {"method": "r²SCAN", "program": "our DFT code", "energy_above_hull_meV_per_atom": 0, "magnetic_order": "ferromagnetic", "kind_of_order_is_decided_in_this_method": false}, "notes_on_the_results": {"notes": ["The remaining notes are on the crystal's structure and ground state.", "The magnetic order is undecided, since the lowest states are too close to rank with confidence."]}, "run_times": {"this_property": ["Our DFT code, r²SCAN single point with Bader charges (22 atoms, 256 k-points, spin-polarised): 70 s on 16 vCPUs (Intel Xeon)."]}}